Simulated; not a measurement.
{"series": "Adsorption of the methylsilanes on hydroxylated rutile SnO₂(110), with 4.7 terminal OH and 4.7 bridging OH per nm²", "what_changes": "the number of methyl groups", "about": "These values are gathered from the members' own records, and the series may have further members that aren't given here. A pair of members is compared in the methods that have both. The methods disagree on it if two put it in opposite orders, each by more than any stated margin, and it's otherwise too close to tell if one is within that margin. Signs are counted likewise. A percentage is null where the mean size is within the margin. Agreement between methods doesn't show that they're right.", "quantities": [{"quantity": "adsorption energy, in eV", "methods_and_checks": ["Plane-wave PAW DFT, with one adsorbate in a periodic slab's cell. A learned potential proposed the poses, r²SCAN+rVV10 relaxed the best, and the other functionals took its lowest structure, which they relaxed again on metals and left as it was elsewhere, so another form may be lower in them. Each value is for the lowest structure found in which the adsorbate stays whole, counted from the clean slab and the free adsorbate, and is negative for binding. A member that reacted in every start, or in effect in its lowest structure, is missing. Reactions weren't searched for and no barrier was calculated, so a member with no remark on a lower product may be only metastable too. Members can also differ in their cell, as each one's coverage shows, and unlike surfaces in their slab's thickness and in how fully they're ended."], "members": [{"member": "SiH4", "note": "0.8 per nm²; no bond to the surface; its class is unchecked against measurements", "r²SCAN+rVV10": -0.25, "rev-vdW-DF2": -0.21, "RPBE-D3": -0.22, "HSE06-D3": -0.31, "ωB97M-V": -0.27}, {"member": "SiHMe3", "note": "0.8 per nm²; no bond to the surface; the search also met a lower product of a reaction, at -0.53 eV in r²SCAN+rVV10; that product may have a partly filled band, so its energy may depend more than usual on the coverage; its class is unchecked against measurements; its own record has a doubt", "r²SCAN+rVV10": -0.42, "rev-vdW-DF2": -0.35, "RPBE-D3": -0.39, "HSE06-D3": -0.48, "ωB97M-V": -0.45}, {"member": "SiMe4", "note": "0.8 per nm²; no bond to the surface; its class is unchecked against measurements", "r²SCAN+rVV10": -0.43, "rev-vdW-DF2": -0.36, "RPBE-D3": -0.41, "HSE06-D3": -0.5, "ωB97M-V": -0.45}], "agreement": {"margin": 0.05, "all methods": {"on_each_member's_sign": {"agree": 3, "disagree": 0}, "on_each_pair's_order": {"agree": 2, "disagree": 0, "too_close_to_tell": 1}}, "rev-vdW-DF2 against r²SCAN+rVV10": {"on_each_member's_sign": {"agree": 3, "disagree": 0}, "on_each_pair's_order": {"agree": 2, "disagree": 0, "too_close_to_tell": 1}, "mean_difference": 0.06, "mean_absolute_difference_as_percent_of_the_mean_size": 16.4, "mean_absolute_difference_in_changes_between_members_as_percent_of_their_mean_size": 16.7}, "RPBE-D3 against r²SCAN+rVV10": {"on_each_member's_sign": {"agree": 3, "disagree": 0}, "on_each_pair's_order": {"agree": 2, "disagree": 0, "too_close_to_tell": 1}, "mean_difference": 0.0267, "mean_absolute_difference_as_percent_of_the_mean_size": 7.3, "mean_absolute_difference_in_changes_between_members_as_percent_of_their_mean_size": 5.6}, "HSE06-D3 against r²SCAN+rVV10": {"on_each_member's_sign": {"agree": 3, "disagree": 0}, "on_each_pair's_order": {"agree": 2, "disagree": 0, "too_close_to_tell": 1}, "mean_difference": -0.0633, "mean_absolute_difference_as_percent_of_the_mean_size": 17.3, "mean_absolute_difference_in_changes_between_members_as_percent_of_their_mean_size": 5.6}, "ωB97M-V against r²SCAN+rVV10": {"on_each_member's_sign": {"agree": 3, "disagree": 0}, "on_each_pair's_order": {"agree": 2, "disagree": 0, "too_close_to_tell": 1}, "mean_difference": -0.0233, "mean_absolute_difference_as_percent_of_the_mean_size": 6.4, "mean_absolute_difference_in_changes_between_members_as_percent_of_their_mean_size": 5.6}}}]}